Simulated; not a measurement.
{"formula": "ZnMnCr4Te8", "space_group": "F-43m", "property": "effective masses", "method": {"name": "r²SCAN+rVV10 without spin–orbit coupling or phonons, as the bare bands' conductivity masses, averaged over each edge's carriers at 300 K", "program": "The DFT code and BoltzTraP2 26.3.1", "known_error": "Our tests don't cover masses that fail their checks, or that are from a gap under 0.1 eV."}, "notes": ["The remaining notes are on the crystal's structure and ground state.", "r²SCAN+rVV10 can choose the wrong magnetic order, or give one to a crystal that really has none."], "caution": "Some of these results are doubtful; see the notes after them.", "values": {"electron_mass_mₑ": null, "hole_mass_mₑ": null}, "structure": {"cell": {"a": 11.404}, "sites": [["Zn", "4a", 0, 0, 0], ["Mn", "4c", 0.25, 0.25, 0.25], ["Cr", "16e", 0.6251, 0.6251, 0.6251], ["Te", "16e", 0.3852, 0.3852, 0.3852], ["Te", "16e", 0.8658, 0.8658, 0.8658]], "relaxed_in": "r²SCAN+rVV10", "starting_structure": "a guess, made by putting other elements into another crystal's structure, and relaxing or resizing it with learned potentials"}, "ground_state": {"method": "r²SCAN+rVV10", "program": "dft", "energy_above_hull_meV_per_atom": 0, "magnetic_order": "ferromagnetic"}, "notes_on_the_results": {"notes": ["Carrier masses, by BoltzTraP2 on the DFT code's bands in r²SCAN+rVV10 without spin–orbit coupling, whose gap is 0.07 eV. They are averaged over the carriers in all of a band edge's valleys at 300 K, with one relaxation time. Below, k is in the reciprocal axes of the conventional cell. The figures in these notes are only a guide, and aren't given as values.", "Electrons, whose edge lies at a point near k = (1, 0.14, 0.14): 0.81 mₑ in all directions. Their density-of-states mass, that of one band with both spins which would hold as many carriers as all their valleys do, is 2.12 mₑ. At the edge's own wavevector, the next band of its spin lies 0.12 eV higher. Among the states within 0.1 eV of the edge, that vertical distance falls to zero. The other spin's edge lies about 0.12 eV higher.", "Holes, whose edge lies at Γ: 0.85 mₑ in all directions. Their density-of-states mass, that of one band with both spins which would hold as many carriers as all their valleys do, is 1.10 mₑ. Three bands of one spin meet at the edge. The other spin's edge lies about 0.59 eV lower.", "With a gap under 0.1 eV the masses are unsure, since a slight error in the levels could close it, or change a light mass greatly.", "The remaining notes are on the crystal's structure and ground state.", "The gap depends on the magnetic order: on the k-points of the final runs in r²SCAN+rVV10, an order with opposed spins at +14.5 meV per Mn or Cr atom has a gap about 0.4 eV wider than the given order's.", "Calculated moments can open a gap as narrow as this crystal's in one that is really a metal, as r²SCAN's do in TaSe₂, though a real gap may also be wider."]}, "run_times": {"this_property": ["r²SCAN+rVV10 single point with band energies, 7 runs (14 atoms, 6×6×6 k-mesh, spin-polarised): from 15 s (bands at 1 k-point) to 2.2 min (bands at 320 k-points) on 16 vCPUs (AMD EPYC), summing to 8.3 min.", "BoltzTraP2, band interpolation and Boltzmann transport (14 atoms, 8 bands, 363 irreducible k-points): 6 s on 4 vCPUs (AMD EPYC).", "Together these used 2.2 vCPU-hours."]}}